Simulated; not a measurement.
{"subject": "Segregation of H to the Σ3 (111)[1-10] symmetric tilt boundary of Al (fcc)", "series": ["Guests at the Σ3 (111)[1-10] symmetric tilt boundary of Al (fcc), in which the guest changes", "H at the grain boundaries of Al (fcc), in which the boundary changes", "H at the Σ3 (111)[1-10] symmetric tilt boundary of fcc metals, in which the host changes"], "method": "Plane-wave PAW r²SCAN, at a cutoff of 510 eV, with no spin–orbit coupling, zero-point energy or entropy. The periodic cell has 144 sites and one guest for every 0.83 nm² of the boundary, 9.8 Å from its images. Its size is fixed, and its second boundary, whose atoms are held, is 13.9 Å away. The learned potential PET-MAD proposed forms at the boundary from 33 starts. r²SCAN relaxed 8 of those forms, mostly the likeliest to be lowest. The perfect crystal, in a cell of 256 sites, was searched likewise. The starts had the guest both on sites and in holes, and an atom that it replaces goes to the perfect crystal. A guest beside a vacancy wasn't tried, and a large one may lie lower there. Relaxations ran to 0.015 eV/Å, looser than the program's default, on 6 k-points with a Gaussian smearing of 0.25 eV. Each energy is a single point on 24 k-points, at a smearing of 0.15 eV, with a search for lower electronic states, extrapolated to no smearing. In those the program solves a few k-points and interpolates to the rest, which isn't its default, and the search's trials take a coarser mesh. The other cells' meshes are about as dense. The other methods are such single points on r²SCAN's lowest structures, scaled to their own volume of Al: PBEsol (480 eV, lengths × 1.0048) and RPBE (480 eV, lengths × 1.0177). Neighbours are an element's atoms up to 1.25 times as far as its nearest. A Bader charge is left out where the program warned that the basins are ill-defined. A segregation energy is a form's energy less that of the guest's lowest form in the perfect crystal, so a negative one means that the boundary binds it. Whether the guest would dissolve or precipitate isn't tested.", "known_errors": "In our tests on 14 cases in metals, twice the area moved the lowest segregation energy by 0.04 eV on average (6% of the mean size, and at most 0.20 eV), and the change in the work of separation by 0.05 eV on average (5% of the mean size, and at most 0.39 eV). Harder searches on other potentials found a form over 0.05 eV lower, in the bulk or at the boundary, in none of 40 random cases, and on the faces in 1 of 40.", "lab_check": "This sort missed its lab check, of segregation energies in metals. Differences between guests' enthalpies in one metal were off by 0.43 eV, or 139% of their measured size. The median of three of our higher-energy boundaries stood for a polycrystal. Ours is the lowest site's energy at 0 K, while a measurement is made hot, and averages over many sites.", "clean_boundary": {"method": "r²SCAN", "crystal": "fcc", "sigma": 3, "disorientation_deg": 60.0, "energy_J_m2": 0.067, "excess_volume_A": 0.03, "work_of_separation_J_m2": 1.82, "roomiest_hole_radius_A": 2.0, "roomiest_hole_radius_in_the_bulk_A": 2.0, "repeat_in_coincidence_cells": 1, "found_by": "A search of 4,520 trials on interatomic potentials, ranked by the learned PET-MAD, varied the grains' slide, the boundary's number of atoms and its repeat, at the crystal's composition. r²SCAN relaxed the lowest candidates, and this is the lowest of those that ended soundly, or the simplest that ties with it."}, "in_the_perfect_crystal": [{"form": "interstitial", "r²SCAN": {"nearest_site_of_the_clean_cell_A": 1.73, "guest_to_neighbours_A": {"Al": [1.85, 1.85, 1.85, 1.85]}, "guest_Voronoi_volume_A3": 9.9, "largest_move_of_the_host_A": 0.12}}, {"form": "interstitial", "r²SCAN": {"nearest_site_of_the_clean_cell_A": 2.0, "guest_to_neighbours_A": {"Al": [2.04, 2.04, 2.04, 2.04, 2.04, 2.04]}, "guest_Voronoi_volume_A3": 8.4, "largest_move_of_the_host_A": 0.04, "guest_Bader_charge_e": -1.46, "above_the_lowest_eV": 0.09}}], "at_the_boundary": [{"form": "interstitial, 0.6 Å from the plane", "such_places_per_nm2": 28.94, "r²SCAN": {"nearest_site_of_the_clean_cell_A": 1.7, "guest_to_neighbours_A": {"Al": [1.81, 1.82, 1.82]}, "guest_Voronoi_volume_A3": 9.2, "largest_move_of_the_host_A": 0.12, "guest_Bader_charge_e": -1.2, "segregation_energy_eV": -0.03}}, {"form": "interstitial, 2.9 Å from the plane", "such_places_per_nm2": 28.94, "r²SCAN": {"nearest_site_of_the_clean_cell_A": 1.72, "guest_to_neighbours_A": {"Al": [1.84, 1.85, 1.85, 1.85]}, "guest_Voronoi_volume_A3": 9.9, "largest_move_of_the_host_A": 0.13, "guest_Bader_charge_e": -1.21, "segregation_energy_eV": -0.03}}, {"form": "interstitial, 4.0 Å from the plane", "such_places_per_nm2": 28.94, "r²SCAN": {"nearest_site_of_the_clean_cell_A": 1.7, "guest_to_neighbours_A": {"Al": [1.83, 1.85, 1.85, 1.85]}, "guest_Voronoi_volume_A3": 9.8, "largest_move_of_the_host_A": 0.13, "segregation_energy_eV": -0.02}}, {"form": "interstitial, 1.7 Å from the plane", "such_places_per_nm2": 28.94, "r²SCAN": {"nearest_site_of_the_clean_cell_A": 1.71, "guest_to_neighbours_A": {"Al": [1.85, 1.85, 1.86, 1.86]}, "guest_Voronoi_volume_A3": 9.9, "largest_move_of_the_host_A": 0.14, "guest_Bader_charge_e": -1.2, "segregation_energy_eV": 0.0}}, {"form": "interstitial, 0.7 Å from the plane", "such_places_per_nm2": 28.94, "r²SCAN": {"nearest_site_of_the_clean_cell_A": 1.64, "guest_to_neighbours_A": {"Al": [1.78, 1.86, 1.87, 1.87]}, "guest_Voronoi_volume_A3": 9.6, "largest_move_of_the_host_A": 0.14, "guest_Bader_charge_e": -1.3, "segregation_energy_eV": 0.11}}, {"form": "interstitial, 3.5 Å from the plane", "such_places_per_nm2": 28.94, "r²SCAN": {"nearest_site_of_the_clean_cell_A": 1.98, "guest_to_neighbours_A": {"Al": [2.02, 2.02, 2.03, 2.04, 2.04, 2.05]}, "guest_Voronoi_volume_A3": 8.4, "largest_move_of_the_host_A": 0.05, "guest_Bader_charge_e": -1.47, "segregation_energy_eV": 0.11}}], "lowest_form": {"segregation_energy_eV": {"r²SCAN": -0.03, "PBEsol": -0.05, "RPBE": -0.03}, "agreement": "In r²SCAN, PBEsol and RPBE the value is within 0.05 eV of zero."}, "cohesion": {"method": "The cell is parted at the weakest cut that was found for the clean boundary (others may be as weak) by 13 Å of vacuum, with a dipole correction, and relaxed. The change in the work of separation is the guest's energy on the faces less that in its lowest form at the boundary (Rice and Wang's measure), so a positive one strengthens it and a negative one embrittles it. This is ideal brittle parting, with no plasticity, and it matters only as far as the guest gathers there. r²SCAN relaxed 4 of the potential's forms on the faces.", "lab_check": "This sort passed its lab check, of the sign of a guest's effect on cohesion in metals. Most of those measurements are loose, and the size of the change is unchecked.", "with_the_guest_in_its_lowest_form_on_or_just_under_either_face": {"form": "added, 0.6 Å beyond the outermost plane of a face", "r²SCAN": {"guest_to_neighbours_A": {"Al": [1.9, 1.91, 1.91]}, "largest_move_of_the_host_A": 0.22, "guest_Bader_charge_e": -1.0, "change_in_work_function_eV": -0.04, "segregation_energy_eV": -0.59}, "change_in_work_of_separation_eV_per_guest": {"r²SCAN": -0.56, "PBEsol": -0.44, "RPBE": -0.48}, "at_this_coverage": {"r²SCAN": {"J_m2": -0.11, "percent_of_the_clean_work": -5.9}}, "agreement": "The methods agree on the sign. In r²SCAN, PBEsol and RPBE it lowers the work of separation of the boundary. They span 0.12 eV, or 21% of the largest."}, "with_the_guest_left_where_that_cut_finds_it": "the same form"}, "structure": {"about": "The lowest form at the boundary, relaxed in r²SCAN, in Å, from the guest outwards. The boundary is normal to z.", "cell": [[8.474, 4.892, 0.0], [-8.474, 4.892, 0.0], [0.0, 0.0, 27.727]], "atoms": "H 0.00 0.00 0.00; Al 1.48 0.85 0.60; Al -0.01 -1.72 0.60; Al -1.49 0.85 0.60; Al 1.42 -0.83 -1.78; Al -0.01 1.65 -1.78; Al -1.44 -0.83 -1.78; Al 2.80 -1.63 0.56; Al -0.01 3.24 0.56; Al -2.82 -1.63 0.56; Al -0.01 1.63 2.88; Al 1.40 -0.82 2.89; Al -1.42 -0.82 2.89; Al 2.81 1.62 -1.76; Al -0.01 -3.26 -1.76; Al -2.83 1.62 -1.76; Al -0.02 -0.01 -4.07; Al 4.25 0.82 0.57; Al 2.83 1.64 2.90; Al -4.27 0.82 0.56; Al -0.01 -3.29 2.90; Al -2.85 1.64 2.90; Al 4.23 -0.82 -1.77; Al 1.40 4.08 -1.77; Al -4.25 -0.82 -1.77; Al 2.81 -0.01 -4.07; Al 1.40 2.44 -4.07; Al 1.40 -2.46 -4.07; Al -1.43 2.44 -4.07; Al -1.43 -2.46 -4.07; Al -2.84 -0.01 -4.07; Al 4.22 -0.82 2.89; Al 1.41 4.07 2.89; Al -0.01 -0.01 5.19; Al 2.81 -3.27 2.89; Al -1.42 4.07 2.89; Al -4.24 -0.82 2.89; Al 5.62 -1.62 0.57; Al -5.64 -1.62 0.57; Al 2.81 -0.01 5.19; Al 1.40 2.44 5.19; Al 1.40 -2.45 5.19; Al -1.43 2.44 5.19; Al -1.42 -2.45 5.19; Al -2.84 -0.01 5.19; Al 5.63 1.62 -1.77; Al -5.66 1.62 -1.77; Al 4.22 2.44 -4.07; Al -4.25 2.43 -4.07; Al 5.65 1.63 2.89; Al 1.40 0.81 -6.38; Al -0.02 -1.64 -6.38; Al -1.43 0.81 -6.38; Al 5.63 -0.01 -4.07; Al -5.67 -0.01 -4.07; Al 7.05 0.79 0.56; Al 4.22 -2.45 5.19; Al -0.01 4.88 5.19; Al 4.23 2.44 5.19; Al -7.07 0.79 0.57; Al 2.81 -1.64 -6.38; Al -0.02 3.25 -6.38; Al -2.84 -1.64 -6.38; Al 7.05 -0.82 -1.77; Al 5.64 -0.01 5.19; Al 1.39 0.81 7.50; Al -1.43 0.81 7.50; Al -0.02 -1.64 7.50; Al -5.66 -0.01 5.19; Al 4.22 0.81 -6.38; Al 2.81 3.25 -6.38; Al -4.25 0.81 -6.38; Al -0.02 3.25 7.50; Al 2.81 -1.64 7.50; Al -2.84 -1.64 7.50; Al 4.22 0.80 7.50; Al 2.81 3.25 7.50; Al -4.25 0.81 7.50; Al 5.63 -1.64 -6.38; Al -0.02 1.62 -8.68; Al 1.40 -0.82 -8.68; Al -1.43 -0.82 -8.68; Al 2.81 1.62 -8.69; Al -0.02 -3.27 -8.69; Al -2.84 1.62 -8.69; Al 8.46 -0.01 -4.07; Al 5.63 -1.64 7.50; Al 7.05 0.81 -6.38; Al -7.08 0.81 -6.38; Al 4.22 -0.82 -8.69; Al 1.40 4.07 -8.69; Al 2.81 -3.27 -8.69; Al -1.43 4.07 -8.69; Al -4.25 -0.83 -8.69; Al 1.39 -0.83 9.80; Al -0.02 1.62 9.80; Al -1.43 -0.83 9.80; Al 7.04 0.81 7.49; Al 2.80 1.62 9.80; Al -0.02 -3.27 9.80; Al -2.84 1.62 9.80; Al -7.08 0.81 7.50; Al 5.63 1.62 -8.69; Al 4.22 -0.83 9.80; Al 1.39 4.07 9.80; Al 2.80 -3.27 9.80; Al -1.43 4.07 9.80; Al -4.26 -0.83 9.80; Al -0.02 -0.01 -10.98; Al 1.39 2.43 -10.99; Al 2.80 -0.01 -10.99; Al -1.43 2.43 -10.99; Al 1.39 -2.46 -10.99; Al -1.43 -2.46 -10.98; Al -2.85 -0.01 -10.99; Al 5.63 1.62 9.80; Al 4.22 2.43 -10.99; Al 4.21 -2.46 -10.99; Al -0.02 4.88 -10.99; Al -0.02 -0.01 12.10; Al 5.63 -0.01 -10.99; Al -5.67 -0.01 -10.99; Al 1.39 2.43 12.10; Al 2.80 -0.01 12.10; Al -1.44 2.43 12.10; Al 1.39 -2.46 12.10; Al -1.44 -2.46 12.10; Al -2.85 -0.01 12.10; Al 4.21 2.43 12.10; Al 4.21 -2.46 12.10; Al -0.02 4.88 12.10; Al 5.63 -0.01 12.10; Al -5.67 -0.01 12.10; Al 1.39 0.80 -13.31; Al -1.44 0.80 -13.31; Al -0.03 -1.65 -13.31; Al -0.03 3.25 -13.31; Al 2.80 -1.65 -13.31; Al -2.85 -1.65 -13.31; Al 2.80 3.25 -13.31; Al 4.21 0.80 -13.31; Al -2.85 3.25 -13.31; Al 1.39 -4.09 -13.31; Al -4.26 0.80 -13.31; Al 7.04 0.80 -13.31"}, "run_times": ["relaxations with the learned potential PET-MAD, which propose the guest's sites, 4 runs (144 to 256 atoms): 158 to 235 s each on 16 vCPUs (AMD EPYC, Intel Xeon).", "r²SCAN relaxation, 21 runs (144 to 257 atoms): 52 to 536 s each on 8 vCPUs (AMD EPYC, AMD EPYC 9755, Intel Xeon).", "r²SCAN single point, with a search for lower electronic states, in the DFT code, 3 runs (256 to 257 atoms): 151 to 291 s each on 32 vCPUs (AMD EPYC, Intel Xeon).", "PBEsol stresses of the perfect crystal, for its lattice, in the DFT code (1 atoms): 4 s on 16 vCPUs (AMD EPYC).", "PBEsol single point, with a search for lower electronic states, in the DFT code, 4 runs (144 to 257 atoms): 18 to 27 s each on one H100.", "RPBE stresses of the perfect crystal, for its lattice, in the DFT code (1 atoms): 4 s on 16 vCPUs (AMD EPYC).", "RPBE single point, with a search for lower electronic states, in the DFT code, 4 runs (144 to 257 atoms): 18 to 25 s each on one H100.", "r²SCAN single point, with a search for lower electronic states, in the DFT code, 7 runs (144 to 145 atoms): 147 to 395 s each on 16 vCPUs (AMD EPYC, AMD EPYC 9755, Intel Xeon).", "PBEsol single point, with a search for lower electronic states, in the DFT code, 2 runs (144 to 145 atoms): 77 to 128 s each on 16 vCPUs (Intel Xeon).", "RPBE single point, with a search for lower electronic states, in the DFT code, 2 runs (144 to 145 atoms): 204 to 358 s each on 16 vCPUs (Intel Xeon).", "r²SCAN single point, with a search for lower electronic states, in the DFT code, 3 runs (144 to 145 atoms): 22 to 30 s each on one H100."]}